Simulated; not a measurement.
{"title": "Ordered monolayers of R–COOH (R = octadecyl) on bare θ-TaN(0001), ending in Ta", "method": "Plane-wave PAW DFT in VASP 6.6.1, at 0 K with no vibrations. rev-vdW-DF2 relaxed the structures, and r²SCAN+rVV10, optB88-vdW and BEEF-vdW are single points on those. The three vdW-DFs use VASP's recommended PAW datasets at 500 eV, and r²SCAN+rVV10 harder ones at 600 eV. The single points have real-space projectors, a dipole correction and on a metal a finer mesh of k-points than the relaxations. Smearing is Gaussian, of 0.15 eV on a metal and otherwise 0.03, and energies are extrapolated to none. At each density, rigid molecules with extended chains were packed from random starts, the learned potential PET-MAD-S with D3 relaxed and varied the best of those, and DFT relaxed the lowest few. The free molecule is the lowest of up to four conformers, with its chain extended. A second search on the potential began from the lowest arrangements of the heads and their protons that it had found with ethyl tails.", "known_errors": "This kind of calculation missed our marks against measured monolayers, each of which was compared at its measured density, or else at the one with the lowest energy per molecule. For 33 layers the change of work function was off by 0.5 to 0.6 eV (69 to 87%, by the functional), mostly too negative, which is about as poor as guessing one value. Only 8 of those were measured from a clean face, and there rev-vdW-DF2 was off by 0.4 eV (56%). The tilts of 22 were off by 23° (109%), mostly too large. The thicknesses of 13 were off by 18%, and the densities of 18 by 19%, both mostly too small. The energies are unchecked. A second, harder search of 55 random layers found a packing over 0.1 eV lower for 3 of them, by up to 0.3 eV (16%). It moved their changes of work function, which depend strongly on the packing, by about 0.14 eV (12%) on average, and by up to 1.6 eV. Finer k-points moved 16 layers' energies by at most 0.02 eV (0.3% on average). The layer is a perfect crystal with at most three molecules in its cell, on a flat face. So small a cell can space the heads unevenly, which overstates a layer's crowding. A real layer has disordered chains, domains and pinholes, and may rebuild the face, as thiolates do on Cu, Ag and Au by binding adatoms. The search started from the stated form of the head, with acidic protons free to move, so another form may be lower. No barrier to forming the layer, or to its falling apart, was calculated. The energies leave out the entropy that a gas loses on binding, and any solvent, so they don't by themselves say which density forms. ", "face": {"name": "bare θ-TaN(0001), ending in Ta", "made": "The slab was cut from the bulk crystal, with 7 atomic layers, and Ta outermost on both sides. The lowest 3 are held at the bulk's places. It keeps the lattice constants of r²SCAN+rVV10, and was relaxed again in each layer's own cell.", "caveat": "θ-TaN has the structure of WC, and isn't the usual hexagonal phase, ε. Barrier films are mostly cubic or amorphous.", "known_error": "The values are for the face as it was prepared, unless a doubt says otherwise."}, "molecule": {"formula": "C₁₉H₃₈O₂", "smiles": "OC(=O)CCCCCCCCCCCCCCCCCC", "R": "octadecyl"}, "equation": "R–COOH → RCOO* + ½ H₂", "notation": "* marks what is on the face, and a negative energy is downhill from the clean face and the gas. A tilt is from the face's normal, and the thickness runs from the clean face's highest atom to each molecule's highest, both other than H, and is averaged over the cell's molecules. The change of work function is that of the vacuum level over the face, against that under the slab.", "layers": [{"molecules_per_nm²": 5.38, "area_per_molecule_Å²": 18.6, "molecules_in_the_cell": 2, "k_points": "6×9", "energy_per_area_in_rev-vdW-DF2_eV_per_nm²": -22.8, "work_function_of_the_clean_slab_eV": {"rev-vdW-DF2": 5.27, "r²SCAN+rVV10": 5.24, "optB88-vdW": 5.26, "BEEF-vdW": 5.25}, "tilt_of_each_tail_degrees": [28, 28], "thickness_Å": 22.5, "gauche_bonds_within_the_cell's_tails": 0, "each_molecule's_bonds_to_the_face_Å": ["O–Ta 2.07, O–Ta 2.08", "O–Ta 1.99, O–Ta 2.00, C–Ta 2.41, C–Ta 2.43, C–Ta 2.48"], "packings_relaxed_with_the_potential": 236, "DFT's_other_packings_above_it_eV_per_molecule": [0.01, 0.03, 0.1], "notes_on_the_results": {"doubts": ["A carboxylate has bent over, and binds through its carbon too, with two single C–O bonds. Its dipole is unlike the upright form's."]}}, {"molecules_per_nm²": 4.48, "area_per_molecule_Å²": 22.3, "molecules_in_the_cell": 1, "k_points": "9×9", "energy_per_area_in_rev-vdW-DF2_eV_per_nm²": -20.6, "work_function_of_the_clean_slab_eV": {"rev-vdW-DF2": 5.3, "r²SCAN+rVV10": 5.25, "optB88-vdW": 5.27, "BEEF-vdW": 5.26}, "tilt_of_each_tail_degrees": [40], "thickness_Å": 19.6, "gauche_bonds_within_the_cell's_tails": 0, "packings_relaxed_with_the_potential": 229, "DFT's_other_packings_above_it_eV_per_molecule": [0.14, 0.26], "notes_on_the_results": {"doubts": ["A carboxylate has bent over, and binds through its carbon too, with two single C–O bonds. Its dipole is unlike the upright form's."]}}, {"molecules_per_nm²": 3.84, "area_per_molecule_Å²": 26.0, "molecules_in_the_cell": 2, "k_points": "4×8", "energy_per_area_in_rev-vdW-DF2_eV_per_nm²": -18.1, "work_function_of_the_clean_slab_eV": {"rev-vdW-DF2": 5.26, "r²SCAN+rVV10": 5.24, "optB88-vdW": 5.26, "BEEF-vdW": 5.25}, "tilt_of_each_tail_degrees": [48, 46], "thickness_Å": 17.7, "gauche_bonds_within_the_cell's_tails": 0, "each_molecule's_bonds_to_the_face_Å": ["O–Ta 2.14, O–Ta 2.18, O–Ta 2.19, O–Ta 2.19, C–Ta 2.35, C–Ta 2.43, O–Ta 2.44, O–Ta 2.46, C–Ta 2.57"], "packings_relaxed_with_the_potential": 240, "DFT's_other_packings_above_it_eV_per_molecule": [0.21, 0.4], "doubts": ["Some of these results are doubtful; see the notes after them."], "notes_on_the_results": {"doubts": ["A carboxylate has bent over, and binds through its carbon too, with two single C–O bonds. Its dipole is unlike the upright form's.", "Another packing fell 0.98 eV a molecule lower in rev-vdW-DF2, as its O–C bond parted, so this layer may not last."]}}], "between_the_densities": {"molecules_per_nm²_with_the_lowest_energy_per_molecule": {"rev-vdW-DF2": 3.84, "r²SCAN+rVV10": 3.84, "optB88-vdW": 3.84, "BEEF-vdW": 3.84}, "one_density_is_within_0.05_eV_of_the_lowest_in_every_method": true, "note": "An added molecule's energy is a small difference between two layers, which magnifies their errors several times."}, "structure_of_one_layer": {"molecules_per_nm²": 4.48, "cell_Å": [[2.537, 4.395, 0.0], [-5.075, 0.0, 0.0], [0.0, 0.0, 54.0]], "atoms_Å": ["Ta -2.54 1.47 1.00 held", "N -1.69 2.93 2.44 held", "Ta -2.54 1.47 3.88 held", "N -1.69 2.93 5.34", "Ta -2.54 1.46 6.79", "N -1.68 2.94 8.24", "Ta -2.59 1.52 9.70", "Ta 0.00 0.00 1.00 held", "N 0.85 1.47 2.44 held", "Ta 0.00 0.00 3.88 held", "N 0.85 1.47 5.33", "Ta -0.00 -0.00 6.77", "N 0.85 1.49 8.23", "Ta 0.00 0.05 9.62", "Ta 0.00 2.93 1.00 held", "N -1.69 0.00 2.44 held", "Ta 0.00 2.93 3.88 held", "N -1.69 0.00 5.34", "Ta 0.00 2.93 6.79", "N -1.69 -0.01 8.22", "Ta 0.03 2.91 9.72", "O -1.78 3.09 11.07", "C -3.19 2.75 11.50", "O -3.94 3.97 11.27", "C -3.19 2.31 12.94", "C -4.58 1.96 13.47", "C -4.50 1.30 14.85", "C -5.86 0.97 15.46", "C -5.74 0.24 16.80", "C -7.09 -0.10 17.43", "C -6.97 -0.85 18.76", "C -8.31 -1.19 19.40", "C -8.18 -1.96 20.71", "C -9.52 -2.30 21.35", "C -9.39 -3.07 22.66", "C -10.73 -3.42 23.31", "C -10.58 -4.20 24.62", "C -11.92 -4.54 25.27", "C -11.76 -5.31 26.59", "C -13.09 -5.65 27.26", "C -12.93 -6.39 28.59", "C -14.27 -6.71 29.25", "H -2.72 3.10 13.56", "H -2.53 1.42 13.00", "H -5.09 1.29 12.76", "H -5.20 2.88 13.52", "H -3.93 1.95 15.54", "H -3.90 0.37 14.76", "H -6.45 1.90 15.59", "H -6.44 0.34 14.75", "H -5.16 0.86 17.51", "H -5.16 -0.69 16.67", "H -7.69 -0.70 16.72", "H -7.67 0.84 17.59", "H -6.39 -1.78 18.60", "H -6.36 -0.24 19.47", "H -8.88 -0.26 19.57", "H -8.92 -1.78 18.68", "H -7.61 -2.89 20.54", "H -7.57 -1.36 21.42", "H -10.13 -2.89 20.64", "H -10.09 -1.37 21.53", "H -8.81 -4.01 22.48", "H -8.78 -2.49 23.38", "H -11.34 -4.01 22.60", "H -11.30 -2.49 23.49", "H -10.01 -5.13 24.43", "H -9.97 -3.61 25.33", "H -12.53 -5.14 24.57", "H -12.49 -3.61 25.45", "H -11.19 -6.24 26.41", "H -11.15 -4.71 27.29", "H -13.67 -4.72 27.43", "H -13.71 -6.26 26.57", "H -12.37 -7.32 28.41", "H -12.31 -5.78 29.27", "H -14.13 -7.26 30.20", "H -14.90 -7.33 28.60", "H -14.83 -5.79 29.48"]}, "run_times": ["rev-vdW-DF2 relaxation of a molecule in VASP, with the learned potential PET-MAD-S choosing the steps, 2 runs (59 atoms): 527 to 528 s each on 32 vCPUs (AMD EPYC).", "single points of a molecule in VASP, in rev-vdW-DF2, optB88-vdW, BEEF-vdW (59 atoms): 360 s on 32 vCPUs (Intel Xeon).", "single points of a molecule in VASP, in r²SCAN+rVV10 (59 atoms): 431 s on 32 vCPUs (AMD EPYC).", "rev-vdW-DF2 relaxation of a molecule in VASP, with the learned potential PET-MAD-S choosing the steps (2 atoms): 160 s on 8 vCPUs (AMD EPYC).", "single points of a molecule in VASP, in rev-vdW-DF2, optB88-vdW, BEEF-vdW (2 atoms): 206 s on 8 vCPUs (AMD EPYC).", "single points of a molecule in VASP, in r²SCAN+rVV10 (2 atoms): 183 s on 8 vCPUs (AMD EPYC).", "search over packings with the learned potential PET-MAD-S and D3, 12 runs (55 to 165 atoms): 360 to 1,672 s each on 32 vCPUs (AMD EPYC, Intel Xeon).", "rev-vdW-DF2 relaxation in VASP, with the learned potential PET-MAD-S choosing the steps, 11 runs (79 to 165 atoms): 1,833 to 27,216 s each on 32 vCPUs (AMD EPYC, Intel Xeon).", "rev-vdW-DF2 relaxation in VASP, with the learned potential PET-MAD-S choosing the steps, 6 runs (21 to 49 atoms): 1,382 to 3,634 s each on 16 vCPUs (AMD EPYC).", "single points in VASP, in rev-vdW-DF2, optB88-vdW, BEEF-vdW, 3 runs (79 to 165 atoms): 2,634 to 10,819 s each on 32 vCPUs (AMD EPYC, Intel Xeon).", "single points in VASP, in r²SCAN+rVV10, 6 runs (21 to 165 atoms): 2,111 to 13,082 s each on 32 vCPUs (AMD EPYC, Intel Xeon).", "single points in VASP, in rev-vdW-DF2, with spin, 3 runs (79 to 165 atoms): 1,481 to 3,525 s each on 32 vCPUs (AMD EPYC).", "single points in VASP, in rev-vdW-DF2, optB88-vdW, BEEF-vdW, 3 runs (21 to 49 atoms): 3,241 to 8,301 s each on 16 vCPUs (AMD EPYC, Intel Xeon).", "search over packings with the learned potential PET-MAD-S and D3, 6 runs (31 to 79 atoms): 143 to 532 s each on 16 vCPUs (AMD EPYC, Intel Xeon)."]}